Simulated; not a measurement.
{"formula": "SrAtF", "space_group": "P4/nmm", "property": "orbital make-up of the electronic states", "method": {"name": "r²SCAN+rVV10, with Löwdin's projections of the states", "program": "our DFT code", "known_error": "In our tests on 61 crystals, our DFT code and VASP agreed within 0.05 eV on a centre and 1 point on a share nine times in ten, but another choice of orbitals often changes a share by 10 to 60% of itself, and typically moves a centre by 0.1 eV, or by 0.3 for an early metal's d and 0.7 for a metal's p."}, "notes": ["Our DFT code projects the states on free atoms' orbitals, made orthogonal by Löwdin's method, and our own script averages over energy, so counts and shares are approximate.", "A shell's centre is the mean energy of the middle 80% of its filled states, over all its element's atoms, and its marks are the means around their 10% and 90% points. Its count includes its share of the bonds, so a formally empty shell has one too.", "What a shell has below the lowest energy that is counted, as in the 2s bands of N, O and F, is left out, so its count can be short.", "Energies are from the valence-band top, and states are counted down to −12 eV. A shell may have gaps between its marks, so its centre is a mean and needn't be a level. Weight in a distant band can pull a mark far out, and the centre too.", "The shares of the highest filled and the lowest empty state are means over any states that are degenerate with them. Those within 0.3 eV can differ, since a flatter band nearby can outweigh that state.", "The empty d shell of Sr is projected on for the shares, and not for the counts.", "The d shell of Sr is wide enough to take in part of the neighbours' states, so its weight in the filled states can be too high.", "These states are calculated without spin–orbit coupling, which would split At 6p.", "The remaining notes are on the crystal's structure and ground state.", "Nearly all the compounds of At from which the hull is built are copies of like elements' compounds, so a missing competing phase is likelier than usual.", "Spin–orbit coupling, left out unless a result names it, is strong in At. In our r²SCAN tests it raised four astatides' formation energies by 0.2 eV per At atom, lowered KAtF₄'s by as much, and narrowed the astatides' gaps by up to 0.9 eV.", "The gap in r²SCAN+rVV10 is typically 20 to 30% too narrow, by our tests.", "With spin–orbit coupling a gap in r²SCAN+rVV10 is usually too narrow, so it needn't be nearer the real one than the gap without."], "caution": "Some of these results are doubtful; see the notes after them.", "values": {"filled_shells": {"At 6p": {"electrons_per_atom": 5.7, "centre_eV": -1.1, "lower_mark_eV": -2.1, "upper_mark_eV": -0.3}, "F 2p": {"electrons_per_atom": 5.8, "centre_eV": -4.84, "lower_mark_eV": -5.3, "upper_mark_eV": -4.4}}, "shares_within_0.3_eV_of_the_valence_band_top_percent": {"At 6p": 90, "Sr 4d": 8, "F 2p": 1, "the rest": 1}, "shares_within_0.3_eV_of_the_conduction_band_bottom_percent": {"Sr 4d": 8, "At 6p": 3, "the rest": 88}, "shares_of_the_highest_filled_state_percent": {"At 6p": 92, "Sr 4d": 6, "F 2p": 1, "the rest": 1}, "shares_of_the_lowest_empty_state_percent": {"Sr 4d": 7, "At 6p": 2, "the rest": 92}}, "structure": {"origin_choice": 2, "cell": {"a": 4.281, "c": 9.205}, "sites": [["Sr", "2c", 0.25, 0.25, 0.1412], ["At", "2c", 0.25, 0.25, 0.67], ["F", "2a", 0.75, 0.25, 0]], "relaxed_in": "r²SCAN+rVV10", "starting_structure": "a guess, made by putting other elements into another crystal's structure, with its cell estimated from like compounds, by learned potentials and a fit to DFT's volumes"}, "ground_state": {"method": "r²SCAN+rVV10", "program": "our DFT code", "energy_above_hull_meV_per_atom": 0, "magnetic_order": "none"}, "notes_on_the_results": {"notes": ["The rest of the states lies in shells that aren't named, such as most elements' outer s, or in no orbital, as between the atoms. At the conduction-band bottom it is so large that the named shells are a poor description. Most metals' empty p shells aren't projected on, so their neighbours' counts and shares take in part of that weight."]}, "run_times": {"this_property": ["Our DFT code, r²SCAN+rVV10 single point with density of states, 2 runs (6 atoms, 108 k-points, 1,014-point k-mesh for the density of states): 11 to 13 s each on 16 vCPUs (Intel Xeon).", "Of these, the runs added for the analysis of the shells (methods run: r²SCAN+rVV10) used 2.9 vCPU-minutes.", "Of these, the runs added for the analysis of the band edges (methods run: r²SCAN+rVV10) used 3.5 vCPU-minutes.", "A calculation may also rest on runs that weren't added for it."]}}